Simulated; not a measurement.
{"subject": "Diffusion of Cu in place of Rh, with one Rh vacancy, along the Σ3 (112)[1-10] symmetric tilt boundary of RhAl (CsCl type)", "series": ["Vacancies, alone or with a guest, diffusing along the Σ3 (112)[1-10] symmetric tilt boundary of RhAl (CsCl type), in which the moving element changes", "Diffusion of Cu in place of Rh, with one Rh vacancy, along grain boundaries of RhAl (CsCl type), in which the boundary changes"], "method": "Plane-wave PAW r²SCAN, at a cutoff of 450 eV, with no spin–orbit coupling, zero-point energy, tunnelling or entropy. The periodic cell has 192 sites and one defect, 9.9 Å from its images. Its size is fixed, as are the atoms at its second boundary, 14.8 Å away. The perfect crystal's cell has 128 sites, and meshes that are about as dense. A learned potential proposed the defect's forms and the hops between them, some of several atoms at once, within about 4.5 Å of the boundary. An optimiser of ours then relaxed on r²SCAN's forces the forms that might be lowest, and the forms and saddles of the lowest routes, aiming at 0.03 eV/Å, on 4 k-points and with a Gaussian smearing of 0.25 eV. Those runs had no spin. It passed by those of the host's hops that the potential, corrected by the case's DFT results, put about 0.3 eV or more under their route's top. For some lesser hop it found only a path that stays under the route's top, and no saddle. Hops in which atoms pass from site to site in a ring round the cell, or that take an antisite about half its width from the rest of the defect, were left out. Each relaxed hop was traced from end to end, in steps that move no atom by more than about 1 Å, so a short one may have no points but its ends and its top. No frequencies were calculated. Each energy is a single point on 22 k-points, with a search for lower electronic states, extrapolated from a smearing of 0.15 eV. There the program solves a few k-points and interpolates to the rest, and the search's trials take a coarser mesh. The other methods are such single points on r²SCAN's deciding structures, on 22 k-points, scaled to their own volume of RhAl: PBEsol (360 eV, lengths × 0.9977) and RPBE (360 eV, lengths × 1.0142). Lengths, charges and moments are r²SCAN's. A route is a chain of hops that carries Cu on without end, at least partly along the named direction, and its migration barrier is its highest point over that defect's lowest form. A guest and its vacancy or extra atom travel together, within about half the cell's width, so routes on which they part are left out. Of the host's atoms only Rh was sent from site to site, so forms and routes with antisites weren't sought, though any that turned up count. They could raise or lower the barrier. Each migration barrier counts from the lowest state in its own cell, so where the boundary binds the mover it can have a higher one than the crystal and still carry more.", "known_errors": "In random cases without a gap, a second search, twice as hard and on another potential, changed the easiest direction's value by 0.03 eV on average (2% of the mean value), and by over 0.1 eV in 4 of 32, and the other direction's by 0.02 eV on average (1% of the mean value), and by over 0.1 eV in 3 of 32. In tests, mostly of metals' grain boundaries, a new search in a cell of about twice the area changed the easiest direction's value by 0.15 eV on average (8% of the mean value), and by over 0.1 eV in 7 of 12, and the other direction's by 0.13 eV on average (6% of the mean value), and by over 0.1 eV in 3 of 11. One ordered boundary or interface at 0 K isn't a real one, which is more disordered and has many routes. ", "lab_check": "Too few measurements could be compared to pass or fail our migration barriers in conducting compounds. The mean error of r²SCAN was 1.56 eV for 3 loosely measured activation energies of guests in films of TiN (205% of their size, with all of ours too high). Such measurements disagree widely, and a film may have open gaps between its grains.", "clean_boundary": {"method": "r²SCAN", "crystal": "CsCl type", "sigma": 3, "disorientation_deg": 60.0, "energy_J_m2": 0.646, "excess_volume_A": 0.18, "work_of_separation_J_m2": 3.93, "roomiest_hole_radius_A": 1.9, "roomiest_hole_radius_in_the_bulk_A": 1.67, "repeat_in_coincidence_cells": 1, "found_by": "A search of 1,212 trials on interatomic potentials, ranked by the learned PET-MAD, varied the grains' slide, the boundary's number of atoms and its repeat, at the crystal's composition. r²SCAN relaxed the lowest candidates, and this is the lowest of those that ended soundly, or the simplest that ties with it."}, "doubts": ["Some of these results are doubtful; see the notes after them."], "in_the_perfect_crystal": [{"defect": "Cu in place of Rh, with one Rh vacancy", "searched": {"PET-MAD": {"starts": 20, "forms": 4, "paths": 14}, "r²SCAN": {"forms": 4, "paths": 2}}, "forms": [{"form": "A", "Cu": {"neighbours_A": {"Al": [2.56, 2.56, 2.56, 2.56, 2.58, 2.58, 2.58, 2.58], "Rh": [2.88, 2.95, 2.95, 2.95, 2.95]}, "next_atom_beyond_those_A": 4.18, "Voronoi_volume_A3": 13.2, "from_the_nearest_Rh_site_A": 0.05, "Bader_charge_e": -1.22}, "emptiest_Rh_site_before_it_was_emptied": {"neighbours_A": {"Al": [2.58, 2.58, 2.58, 2.58, 2.58, 2.58, 2.58, 2.58], "Rh": [2.98, 2.98, 2.98, 2.98, 2.98, 2.98]}, "next_atom_beyond_those_A": 4.21, "Voronoi_volume_A3": 13.2}, "nearest_atom_to_that_site_now_A": 2.47, "Cu_to_that_A": 3.02, "over_the_lowest_form_eV": {"r²SCAN": 0.0}}, {"form": "B", "Cu": {"neighbours_A": {"Al": [2.57, 2.57, 2.57, 2.57, 2.57, 2.57, 2.6, 2.6], "Rh": [2.94, 2.94, 2.96, 2.96, 3.01, 3.01]}, "next_atom_beyond_those_A": 4.17, "Voronoi_volume_A3": 13.2, "from_the_nearest_Rh_site_A": 0.06, "Bader_charge_e": -0.81}, "emptiest_Rh_site_before_it_was_emptied": {"neighbours_A": {"Al": [2.58, 2.58, 2.58, 2.58, 2.58, 2.58, 2.58, 2.58], "Rh": [2.98, 2.98, 2.98, 2.98, 2.98, 2.98]}, "next_atom_beyond_those_A": 4.21, "Voronoi_volume_A3": 13.2}, "nearest_atom_to_that_site_now_A": 2.46, "Cu_to_that_A": 4.16, "over_the_lowest_form_eV": {"r²SCAN": 0.02}}, {"form": "C", "Cu": {"neighbours_A": {"Al": [2.55, 2.56, 2.56, 2.58, 2.58, 2.58, 2.62, 2.64], "Rh": [2.93, 2.93, 2.93, 3.01, 3.01, 3.01]}, "next_atom_beyond_those_A": 4.16, "Voronoi_volume_A3": 13.2, "from_the_nearest_Rh_site_A": 0.06, "Bader_charge_e": -0.84}, "emptiest_Rh_site_before_it_was_emptied": {"neighbours_A": {"Al": [2.58, 2.58, 2.58, 2.58, 2.58, 2.58, 2.58, 2.58], "Rh": [2.98, 2.98, 2.98, 2.98, 2.98, 2.98]}, "next_atom_beyond_those_A": 4.21, "Voronoi_volume_A3": 13.2}, "nearest_atom_to_that_site_now_A": 2.45, "Cu_to_that_A": 5.09, "over_the_lowest_form_eV": {"r²SCAN": 0.1}}], "main_hops": [{"hop": 1, "between_forms": ["A", "A"], "atoms_that_move_A": [["Cu", 3.07]], "Cu_at_the_top": {"neighbours_A": {"Al": [2.29, 2.29, 2.29, 2.29]}, "next_atom_beyond_those_A": 3.33, "Voronoi_volume_A3": 16.5, "Bader_charge_e": -1.14}, "top_over_its_two_ends_eV": {"r²SCAN": [2.5, 2.5]}, "top_over_the_lowest_form_eV": {"r²SCAN": 2.5}}, {"hop": 2, "between_forms": ["B", "A"], "atoms_that_move_A": [["Rh", 3.03]], "Rh_at_the_top": {"neighbours_A": {"Al": [2.32, 2.32, 2.32, 2.32]}, "next_atom_beyond_those_A": 3.3, "Voronoi_volume_A3": 16.8, "Bader_charge_e": -1.79}, "top_over_its_two_ends_eV": {"r²SCAN": [3.51, 3.54]}, "top_over_the_lowest_form_eV": {"r²SCAN": 3.54}}], "lowest_route_in_any_direction": {"hops_in_a_repeat": 5, "repeat_A": 2.98, "highest_hop": 2, "migration_barrier_eV": {"r²SCAN": 3.54, "PBEsol": 3.48, "RPBE": 3.1}}}], "at_the_boundary": [{"defect": "Cu in place of Rh, with one Rh vacancy", "searched": {"PET-MAD": {"starts": 76, "forms": 82, "paths": 308}, "r²SCAN": {"forms": 15, "paths": 11, "further_tops_looked_at": 7}}, "forms": [{"form": "A", "Cu": {"height_A": 1.36, "neighbours_A": {"Al": [2.51, 2.55, 2.56, 2.58, 2.61, 2.62, 2.67], "Rh": [2.66, 2.9, 2.93, 2.94, 3.05, 3.13]}, "next_atom_beyond_those_A": 3.66, "Voronoi_volume_A3": 13.6, "from_the_nearest_Rh_site_A": 0.05, "Bader_charge_e": -0.73}, "emptiest_Rh_site_before_it_was_emptied": {"height_A": 1.37, "neighbours_A": {"Al": [2.5, 2.53, 2.53, 2.56, 2.6, 2.66, 2.66], "Rh": [2.75, 2.95, 2.95, 2.97, 3.03, 3.03]}, "next_atom_beyond_those_A": 3.73, "Voronoi_volume_A3": 13.7}, "nearest_atom_to_that_site_now_A": 2.39, "Cu_to_that_A": 4.19, "over_the_lowest_form_eV": {"r²SCAN": 0.0}}, {"form": "B", "Cu": {"height_A": 1.33, "neighbours_A": {"Al": [2.53, 2.55, 2.56, 2.59, 2.61, 2.67, 2.69], "Rh": [2.64, 2.93, 2.93, 2.94, 3.0, 3.06]}, "next_atom_beyond_those_A": 3.68, "Voronoi_volume_A3": 13.7, "from_the_nearest_Rh_site_A": 0.05, "Bader_charge_e": -0.71}, "emptiest_Rh_site_before_it_was_emptied": {"height_A": 1.37, "neighbours_A": {"Al": [2.5, 2.53, 2.53, 2.56, 2.6, 2.66, 2.66], "Rh": [2.75, 2.95, 2.95, 2.97, 3.03, 3.03]}, "next_atom_beyond_those_A": 3.73, "Voronoi_volume_A3": 13.7}, "nearest_atom_to_that_site_now_A": 2.39, "Cu_to_that_A": 5.01, "over_the_lowest_form_eV": {"r²SCAN": 0.06}}, {"form": "C", "Cu": {"height_A": 1.33, "neighbours_A": {"Al": [2.52, 2.56, 2.56, 2.59, 2.62, 2.66, 2.66], "Rh": [2.64, 2.91, 2.92, 2.96, 3.04, 3.05]}, "next_atom_beyond_those_A": 3.73, "Voronoi_volume_A3": 13.7, "from_the_nearest_Rh_site_A": 0.04, "Bader_charge_e": -0.73}, "emptiest_Rh_site_before_it_was_emptied": {"height_A": 1.37, "neighbours_A": {"Al": [2.5, 2.53, 2.53, 2.56, 2.6, 2.66, 2.66], "Rh": [2.75, 2.95, 2.95, 2.97, 3.03, 3.03]}, "next_atom_beyond_those_A": 3.73, "Voronoi_volume_A3": 13.7}, "nearest_atom_to_that_site_now_A": 2.38, "Cu_to_that_A": 5.82, "over_the_lowest_form_eV": {"r²SCAN": 0.07}}, {"form": "D", "Cu": {"height_A": 1.33, "neighbours_A": {"Al": [2.52, 2.55, 2.56, 2.58, 2.6, 2.65, 2.68], "Rh": [2.62, 2.91, 2.92, 2.96, 3.07, 3.11]}, "next_atom_beyond_those_A": 3.67, "Voronoi_volume_A3": 13.6, "from_the_nearest_Rh_site_A": 0.06, "Bader_charge_e": -0.75}, "emptiest_Rh_site_before_it_was_emptied": {"height_A": 2.51, "neighbours_A": {"Al": [2.56, 2.56, 2.57, 2.57, 2.59, 2.59, 2.59, 2.65], "Rh": [2.95, 2.95, 2.98, 2.98, 3.0, 3.05]}, "next_atom_beyond_those_A": 4.19, "Voronoi_volume_A3": 13.3}, "nearest_atom_to_that_site_now_A": 2.43, "Cu_to_that_A": 4.7, "over_the_lowest_form_eV": {"r²SCAN": 0.39}}, {"form": "E", "Cu": {"height_A": 1.37, "neighbours_A": {"Al": [2.51, 2.55, 2.57, 2.59, 2.61, 2.64, 2.66], "Rh": [2.67, 2.88, 2.89, 2.93, 3.07]}, "next_atom_beyond_those_A": 3.7, "Voronoi_volume_A3": 13.9, "from_the_nearest_Rh_site_A": 0.05, "Bader_charge_e": -0.86}, "emptiest_Rh_site_before_it_was_emptied": {"height_A": 0.0, "neighbours_A": {"Al": [2.57, 2.59, 2.62, 2.62, 2.64, 2.64, 2.64, 2.64], "Rh": [3.03, 3.03, 3.03, 3.03, 3.05, 3.05]}, "next_atom_beyond_those_A": 4.21, "Voronoi_volume_A3": 14.0}, "nearest_atom_to_that_site_now_A": 2.48, "Cu_to_that_A": 3.06, "over_the_lowest_form_eV": {"r²SCAN": 0.95}}, {"form": "F", "Cu": {"height_A": 1.35, "neighbours_A": {"Al": [2.51, 2.55, 2.57, 2.59, 2.61, 2.64, 2.67], "Rh": [2.65, 2.89, 2.91, 2.96, 3.09, 3.11]}, "next_atom_beyond_those_A": 3.72, "Voronoi_volume_A3": 13.7, "from_the_nearest_Rh_site_A": 0.06, "Bader_charge_e": -0.72}, "emptiest_Rh_site_before_it_was_emptied": {"height_A": 0.0, "neighbours_A": {"Al": [2.57, 2.59, 2.62, 2.62, 2.64, 2.64, 2.64, 2.64], "Rh": [3.03, 3.03, 3.03, 3.03, 3.05, 3.05]}, "next_atom_beyond_those_A": 4.21, "Voronoi_volume_A3": 14.0}, "nearest_atom_to_that_site_now_A": 2.45, "Cu_to_that_A": 4.23, "over_the_lowest_form_eV": {"r²SCAN": 0.98}}, {"form": "G", "Cu": {"height_A": 1.17, "neighbours_A": {"Al": [2.43, 2.45, 2.88, 2.88, 2.99, 3.06, 3.06], "Rh": [2.55, 2.63, 2.63, 2.67, 2.67, 2.67]}, "next_atom_beyond_those_A": 3.66, "Voronoi_volume_A3": 13.4, "from_the_nearest_Rh_site_A": 2.52, "Bader_charge_e": -0.37}, "antisites": ["Al on Rh, 5.8 Å from the empty site", "Cu on Al, 3.8 Å from the empty site"], "element_of_the_empty_site": "Rh", "emptiest_Rh_site_before_it_was_emptied": {"height_A": 1.37, "neighbours_A": {"Al": [2.5, 2.53, 2.53, 2.56, 2.6, 2.66, 2.66], "Rh": [2.75, 2.95, 2.95, 2.97, 3.03, 3.03]}, "next_atom_beyond_those_A": 3.73, "Voronoi_volume_A3": 13.7}, "nearest_atom_to_that_site_now_A": 2.38, "Cu_to_that_A": 3.58, "host_atoms_well_off_their_sites": 1, "over_the_lowest_form_eV": {"r²SCAN": 1.22}}, {"form": "H", "Cu": {"height_A": 1.18, "neighbours_A": {"Al": [2.42, 2.52, 2.92, 2.92, 3.03, 3.03, 3.11], "Rh": [2.59, 2.61, 2.61, 2.68, 2.68, 2.7]}, "next_atom_beyond_those_A": 3.5, "Voronoi_volume_A3": 13.7, "from_the_nearest_Rh_site_A": 2.57, "Bader_charge_e": -0.27}, "antisites": ["Al on Rh, 5.8 Å from the empty site", "Cu on Al, 3.7 Å from the empty site"], "element_of_the_empty_site": "Rh", "emptiest_Rh_site_before_it_was_emptied": {"height_A": 1.37, "neighbours_A": {"Al": [2.5, 2.53, 2.53, 2.56, 2.6, 2.66, 2.66], "Rh": [2.75, 2.95, 2.95, 2.97, 3.03, 3.03]}, "next_atom_beyond_those_A": 3.73, "Voronoi_volume_A3": 13.7}, "nearest_atom_to_that_site_now_A": 2.4, "Cu_to_that_A": 3.64, "host_atoms_well_off_their_sites": 1, "over_the_lowest_form_eV": {"r²SCAN": 1.26}}, {"form": "I", "Cu": {"height_A": 0.07, "neighbours_A": {"Al": [2.5, 2.79, 2.87, 2.9, 3.04, 3.08, 3.16], "Rh": [2.6, 2.62, 2.64, 2.66, 2.71, 2.84]}, "next_atom_beyond_those_A": 4.03, "Voronoi_volume_A3": 15.2, "from_the_nearest_Rh_site_A": 2.52, "Bader_charge_e": -0.07}, "antisites": ["Al on Rh, 4.2 Å from the empty site", "Cu on Al, 2.7 Å from the empty site"], "element_of_the_empty_site": "Rh", "emptiest_Rh_site_before_it_was_emptied": {"height_A": 1.37, "neighbours_A": {"Al": [2.5, 2.53, 2.53, 2.56, 2.6, 2.66, 2.66], "Rh": [2.75, 2.95, 2.95, 2.97, 3.03, 3.03]}, "next_atom_beyond_those_A": 3.73, "Voronoi_volume_A3": 13.7}, "nearest_atom_to_that_site_now_A": 0.29, "Cu_to_that_A": 2.75, "host_atoms_well_off_their_sites": 1, "over_the_lowest_form_eV": {"r²SCAN": 1.61}}], "main_hops": [{"hop": 1, "between_forms": ["I", "A"], "atoms_that_move_A": [["Cu", 2.48], ["Al", 2.33]], "Cu_at_the_top": {"height_A": 0.46, "neighbours_A": {"Rh": [2.41, 2.55, 2.73, 2.89], "Al": [2.44, 2.45, 2.68, 2.71]}, "next_atom_beyond_those_A": 3.2, "Voronoi_volume_A3": 15.6, "Bader_charge_e": -0.4}, "top_over_its_two_ends_eV": {"r²SCAN": [0.25, 1.86]}, "top_over_the_lowest_form_eV": {"r²SCAN": 1.86}}, {"hop": 2, "between_forms": ["H", "G"], "atoms_that_move_A": [["Al", 2.56], ["Cu", 2.36], ["Al", 2.19]], "Cu_at_the_top": {"height_A": 0.45, "neighbours_A": {"Al": [2.42, 2.56, 2.67, 2.67], "Rh": [2.51, 2.59, 2.59, 2.98, 2.98]}, "next_atom_beyond_those_A": 3.34, "Voronoi_volume_A3": 15.8, "Bader_charge_e": -0.26}, "top_over_its_two_ends_eV": {"r²SCAN": [1.61, 1.65]}, "top_over_the_lowest_form_eV": {"r²SCAN": 2.86}}, {"hop": 3, "between_forms": ["E", "A"], "atoms_that_move_A": [["Rh", 3.09]], "Rh_at_the_top": {"height_A": 0.71, "neighbours_A": {"Al": [2.27, 2.32, 2.47, 2.6], "Rh": [2.65]}, "next_atom_beyond_those_A": 3.16, "Voronoi_volume_A3": 17.2, "Bader_charge_e": -1.82}, "top_over_its_two_ends_eV": {"r²SCAN": [2.1, 3.04]}, "top_over_the_lowest_form_eV": {"r²SCAN": 3.04}}, {"hop": 4, "between_forms": ["one that isn't listed", "E"], "atoms_that_move_A": [["Rh", 3.07]], "Rh_at_the_top": {"height_A": 1.24, "neighbours_A": {"Al": [2.35, 2.35, 2.36, 2.36]}, "next_atom_beyond_those_A": 3.25, "Voronoi_volume_A3": 17.4, "Bader_charge_e": -1.89}, "top_over_the_lowest_form_eV": {"r²SCAN": 3.59}}, {"hop": 5, "between_forms": ["F", "D"], "atoms_that_move_A": [["Rh", 3.07]], "Rh_at_the_top": {"height_A": 1.22, "neighbours_A": {"Al": [2.35, 2.35, 2.36, 2.37]}, "next_atom_beyond_those_A": 3.2, "Voronoi_volume_A3": 17.3, "Bader_charge_e": -1.89}, "top_over_its_two_ends_eV": {"r²SCAN": [2.71, 3.3]}, "top_over_the_lowest_form_eV": {"r²SCAN": 3.69}}], "lowest_route_along_[1-10]": {"hops_in_a_repeat": 7, "repeat_A": {"[1-10]": 4.21, "[11-1]": 0.0}, "highest_hop": 3, "migration_barrier_eV": {"r²SCAN": 3.04, "PBEsol": 2.95, "RPBE": 2.65}}, "lowest_route_along_[11-1]": {"hops_in_a_repeat": 12, "repeat_A": {"[1-10]": 0.0, "[11-1]": 5.16}, "highest_hop": 5, "migration_barrier_eV": {"r²SCAN": 3.69, "PBEsol": 3.6, "RPBE": 3.22}}}], "result": {"in the perfect crystal": {"migration_barrier_eV": {"r²SCAN": 3.54, "PBEsol": 3.48, "RPBE": 3.1}}, "along [1-10]": {"migration_barrier_eV": {"r²SCAN": 3.04, "PBEsol": 2.95, "RPBE": 2.65}}, "along [11-1]": {"migration_barrier_eV": {"r²SCAN": 3.69, "PBEsol": 3.6, "RPBE": 3.22}}, "segregation_energy_eV_negative_if_bound": {"r²SCAN": -0.92, "PBEsol": -0.83, "RPBE": -0.79}, "easiest_top_over_the_lowest_state_in_the_perfect_crystal_eV": {"r²SCAN": 2.12, "PBEsol": 2.12, "RPBE": 1.86}, "easiest_direction_less_the_perfect_crystal_eV": {"r²SCAN": -0.5, "PBEsol": -0.53, "RPBE": -0.45}, "agreement": "The methods agree on the sign. In r²SCAN, PBEsol and RPBE the migration barrier is lower along the boundary. They span 0.08 eV, or 15% of the largest.", "with_the_segregation_energy_counted": {"about": "That difference plus the segregation energy is the change in the activation energy of the flux that this defect carries, while it's dilute and in equilibrium with the perfect crystal. A strongly bound one soon fills its sites, and then gains less. Another defect may carry more.", "easiest_direction_less_the_perfect_crystal_eV": {"r²SCAN": -1.42, "PBEsol": -1.35, "RPBE": -1.25}, "agreement": "The methods agree on the sign. In r²SCAN, PBEsol and RPBE that flux has a lower activation energy along the boundary. They span 0.17 eV, or 12% of the largest."}, "log10_rates": {"about": "The common logarithm of (kT/h) exp(−E/kT), per second, with that migration barrier as E. The prefactor is assumed, and entropies and correlation are left out, so it may be off by a few powers of ten. It's for a defect that is already there.", "at_100_C": {"easiest direction": {"r²SCAN": -28.2, "PBEsol": -27.0, "RPBE": -22.9, "spread": 5.3}, "perfect crystal": {"r²SCAN": -34.9, "PBEsol": -34.1, "RPBE": -29.0, "spread": 5.9}}, "at_400_C": {"easiest direction": {"r²SCAN": -9.6, "PBEsol": -8.9, "RPBE": -6.7, "spread": 2.9}, "perfect crystal": {"r²SCAN": -13.4, "PBEsol": -12.9, "RPBE": -10.1, "spread": 3.3}}}}, "structures": {"of": "Cu in place of Rh, with one Rh vacancy, at the boundary, relaxed in r²SCAN", "cell_A": [[8.4246, 5.159, 0.0], [-8.4246, 5.159, 0.0], [0.0, 0.0, 29.5467]], "boundary_at_z_A": 14.77, "symbols": "Al Al Al Al Al Al Al Al Al Al Al Al Rh Rh Rh Rh Rh Rh Rh Rh Rh Rh Rh Rh Al Al Al Al Al Al Al Al Al Al Al Al Al Al Al Al Al Al Al Al Al Al Al Al Al Al Al Al Al Al Al Al Al Al Al Al Al Al Al Al Al Al Al Al Al Al Al Al Al Al Al Al Al Al Al Al Al Al Al Al Al Al Al Al Al Al Al Al Al Al Al Al Al Al Al Al Al Al Al Al Al Al Al Al Rh Rh Rh Rh Rh Rh Rh Rh Rh Rh Rh Rh Rh Rh Rh Rh Rh Rh Rh Rh Rh Rh Rh Rh Rh Rh Rh Rh Rh Rh Rh Rh Rh Rh Rh Rh Rh Rh Rh Rh Rh Rh Rh Rh Rh Rh Rh Rh Rh Rh Rh Rh Rh Rh Rh Rh Rh Rh Rh Rh Rh Rh Rh Rh Rh Rh Rh Rh Rh Rh Rh Rh Rh Rh Rh Rh Rh Rh Rh Rh Rh Rh Cu", "lowest_form_A": [[-2.11, 5.2, 0.0], [-4.21, 6.93, 1.34], [-4.21, 6.93, 28.21], [2.11, 0.04, 0.0], [0.0, 1.77, 1.34], [0.0, 1.77, 28.21], [2.11, 5.2, 0.0], [0.0, 6.93, 1.34], [0.0, 6.93, 28.21], [6.32, 5.2, 0.0], [4.21, 6.93, 1.34], [4.21, 6.93, 28.21], [-2.11, 7.79, 0.0], [-4.21, 9.49, 1.37], [-4.21, 9.49, 28.17], [2.11, 2.63, 0.0], [0.0, 4.33, 1.37], [0.0, 4.33, 28.17], [2.11, 7.79, 0.0], [0.0, 9.49, 1.37], [0.0, 9.49, 28.17], [6.32, 7.79, 0.0], [4.21, 9.49, 1.37], [4.21, 9.49, 28.17], [-2.1, 8.61, 2.49], [-4.21, 5.17, 3.73], [-2.1, 6.87, 4.95], [-4.21, 8.59, 6.19], [-2.1, 5.14, 7.4], [-4.22, 6.84, 8.62], [-2.11, 8.56, 9.85], [-4.21, 10.26, 11.06], [-2.1, 6.83, 12.31], [-4.2, 8.52, 13.43], [-2.08, 10.31, 14.74], [-4.19, 8.6, 16.1], [-2.1, 6.9, 17.23], [-4.21, 10.34, 18.49], [-2.1, 8.63, 19.7], [-4.21, 6.9, 20.93], [-2.1, 5.19, 22.15], [-4.21, 8.63, 23.36], [-2.1, 6.9, 24.59], [-4.21, 5.19, 25.81], [-2.1, 8.63, 27.06], [2.11, 3.45, 2.48], [0.0, 0.01, 3.73], [2.11, 1.71, 4.96], [0.0, 3.43, 6.18], [2.11, -0.02, 7.41], [0.01, 1.68, 8.62], [2.11, 3.4, 9.85], [0.0, 5.12, 11.06], [2.03, 1.64, 12.36], [-0.0, 3.28, 13.45], [2.11, 5.14, 14.77], [0.01, 3.42, 16.09], [2.11, 1.73, 17.21], [0.01, 5.18, 18.49], [2.11, 3.47, 19.7], [0.01, 1.74, 20.93], [2.11, 0.03, 22.14], [0.0, 3.47, 23.36], [2.11, 1.74, 24.59], [0.0, 0.03, 25.81], [2.11, 3.47, 27.06], [2.11, 8.61, 2.49], [0.0, 5.17, 3.73], [2.11, 6.87, 4.95], [0.0, 8.59, 6.19], [2.11, 5.14, 7.4], [0.0, 6.85, 8.61], [2.12, 8.56, 9.84], [0.01, 10.31, 11.16], [2.12, 6.83, 12.29], [0.02, 8.56, 13.41], [2.07, 10.32, 14.74], [0.01, 8.59, 16.08], [2.11, 6.9, 17.25], [0.0, 10.35, 18.45], [2.11, 8.63, 19.7], [0.0, 6.91, 20.93], [2.11, 5.19, 22.15], [0.0, 8.63, 23.36], [2.11, 6.9, 24.59], [0.0, 5.19, 25.82], [2.11, 8.63, 27.06], [6.32, 8.61, 2.48], [4.21, 5.16, 3.73], [6.32, 6.87, 4.95], [4.22, 8.59, 6.18], [6.33, 5.14, 7.41], [4.23, 6.84, 8.61], [6.33, 8.56, 9.84], [4.22, 10.26, 11.05], [6.39, 6.8, 12.34], [4.22, 8.49, 13.42], [6.35, 10.3, 14.77], [4.21, 8.6, 16.09], [6.33, 6.89, 17.22], [4.22, 10.35, 18.46], [6.32, 8.63, 19.7], [4.22, 6.9, 20.93], [6.32, 5.19, 22.14], [4.22, 8.63, 23.36], [6.32, 6.9, 24.59], [4.21, 5.19, 25.82], [6.32, 8.63, 27.06], [-2.11, 6.05, 2.52], [-4.21, 7.74, 3.78], [-2.1, 9.45, 4.97], [-4.21, 6.0, 6.19], [-2.11, 7.71, 7.4], [-4.21, 9.43, 8.61], [-2.11, 5.98, 9.84], [-4.23, 7.66, 11.04], [-2.1, 9.39, 12.26], [-2.05, 7.73, 14.76], [-4.2, 6.03, 16.07], [-2.1, 9.47, 17.27], [-4.2, 7.76, 18.52], [-2.1, 6.04, 19.71], [-4.21, 9.49, 20.93], [-2.1, 7.77, 22.15], [-4.21, 6.04, 23.36], [-2.1, 9.49, 24.58], [-4.21, 7.76, 25.76], [-2.1, 6.06, 27.03], [2.11, 0.89, 2.52], [0.0, 2.58, 3.78], [2.11, 4.29, 4.96], [0.0, 0.84, 6.19], [2.11, 2.56, 7.4], [0.0, 4.28, 8.6], [2.1, 0.81, 9.85], [0.0, 2.54, 11.02], [2.1, 4.23, 12.28], [2.14, 2.58, 14.77], [0.0, 0.84, 16.06], [2.12, 4.3, 17.28], [0.0, 2.61, 18.52], [2.11, 0.89, 19.7], [0.0, 4.33, 20.94], [2.11, 2.61, 22.14], [0.0, 0.88, 23.36], [2.11, 4.33, 24.58], [0.0, 2.6, 25.76], [2.11, 0.9, 27.03], [2.11, 6.05, 2.52], [0.0, 7.74, 3.78], [2.11, 9.46, 4.97], [0.0, 6.0, 6.18], [2.11, 7.71, 7.4], [0.0, 9.43, 8.62], [2.11, 5.98, 9.83], [0.01, 7.71, 11.0], [2.14, 9.41, 12.27], [0.0, 5.97, 13.4], [2.11, 7.71, 14.76], [0.02, 6.02, 16.14], [2.11, 9.47, 17.25], [0.01, 7.77, 18.53], [2.11, 6.05, 19.72], [0.0, 9.49, 20.93], [2.11, 7.77, 22.15], [0.0, 6.04, 23.36], [2.11, 9.49, 24.58], [0.0, 7.76, 25.77], [2.11, 6.06, 27.03], [6.32, 6.05, 2.52], [4.21, 7.74, 3.78], [6.32, 9.45, 4.96], [4.22, 6.0, 6.18], [6.32, 7.71, 7.4], [4.22, 9.43, 8.6], [6.34, 5.97, 9.85], [4.24, 7.68, 11.0], [6.31, 9.41, 12.28], [4.23, 5.96, 13.4], [6.28, 7.72, 14.78], [4.21, 6.04, 16.14], [6.32, 9.47, 17.27], [4.22, 7.77, 18.53], [6.33, 6.05, 19.71], [4.22, 9.49, 20.93], [6.32, 7.77, 22.15], [4.22, 6.04, 23.36], [6.32, 9.49, 24.58], [4.21, 7.76, 25.76], [6.32, 6.06, 27.03], [-4.23, 5.94, 13.41]], "top_of_the_easiest_route_A": [[-2.11, 5.2, 0.0], [-4.21, 6.93, 1.34], [-4.21, 6.93, 28.21], [2.11, 0.04, 0.0], [0.0, 1.77, 1.34], [0.0, 1.77, 28.21], [2.11, 5.2, 0.0], [0.0, 6.93, 1.34], [0.0, 6.93, 28.21], [6.32, 5.2, 0.0], [4.21, 6.93, 1.34], [4.21, 6.93, 28.21], [-2.11, 7.79, 0.0], [-4.21, 9.49, 1.37], [-4.21, 9.49, 28.17], [2.11, 2.63, 0.0], [0.0, 4.33, 1.37], [0.0, 4.33, 28.17], [2.11, 7.79, 0.0], [0.0, 9.49, 1.37], [0.0, 9.49, 28.17], [6.32, 7.79, 0.0], [4.21, 9.49, 1.37], [4.21, 9.49, 28.17], [-2.1, 8.62, 2.48], [-4.21, 5.19, 3.72], [-2.1, 6.9, 4.94], [-4.21, 8.63, 6.18], [-2.1, 5.18, 7.37], [-4.2, 6.9, 8.59], [-2.09, 8.63, 9.82], [-4.19, 10.33, 11.05], [-2.19, 6.88, 12.1], [-4.23, 8.59, 13.4], [-2.07, 10.22, 14.78], [-4.22, 8.52, 16.15], [-2.06, 6.84, 17.11], [-4.19, 10.26, 18.51], [-2.09, 8.56, 19.71], [-4.2, 6.84, 20.94], [-2.1, 5.14, 22.15], [-4.21, 8.59, 23.37], [-2.1, 6.87, 24.6], [-4.21, 5.17, 25.82], [-2.1, 8.61, 27.06], [2.11, 3.47, 2.48], [0.0, 0.03, 3.73], [2.11, 1.74, 4.94], [0.0, 3.47, 6.18], [2.11, 0.03, 7.39], [0.01, 1.75, 8.6], [2.1, 3.47, 9.82], [-0.0, 5.22, 11.14], [2.13, 1.75, 12.28], [0.02, 3.57, 13.45], [2.11, 5.14, 14.76], [0.03, 3.29, 16.11], [2.11, 1.65, 17.24], [0.01, 5.1, 18.52], [2.13, 3.39, 19.72], [0.01, 1.68, 20.95], [2.11, -0.02, 22.16], [0.0, 3.43, 23.37], [2.11, 1.71, 24.6], [0.0, 0.01, 25.82], [2.11, 3.45, 27.06], [2.11, 8.62, 2.48], [0.0, 5.19, 3.73], [2.11, 6.9, 4.95], [0.0, 8.63, 6.18], [2.1, 5.19, 7.4], [0.01, 6.91, 8.62], [2.1, 8.62, 9.83], [0.01, 10.37, 11.04], [2.02, 6.86, 12.38], [0.2, 8.89, 13.39], [2.15, 10.31, 14.8], [-0.02, 8.43, 16.06], [2.12, 6.81, 17.24], [-0.0, 10.25, 18.5], [2.1, 8.56, 19.7], [0.0, 6.84, 20.93], [2.11, 5.14, 22.16], [0.0, 8.59, 23.37], [2.11, 6.87, 24.6], [0.0, 5.17, 25.82], [2.11, 8.61, 27.06], [6.32, 8.62, 2.48], [4.21, 5.19, 3.73], [6.32, 6.9, 4.95], [4.22, 8.62, 6.17], [6.32, 5.19, 7.39], [4.21, 6.9, 8.61], [6.32, 8.62, 9.85], [4.24, 10.33, 11.02], [6.32, 6.89, 12.29], [4.23, 8.52, 13.44], [6.27, 10.2, 14.85], [4.22, 8.51, 16.12], [6.33, 6.81, 17.26], [4.21, 10.26, 18.48], [6.32, 8.56, 19.72], [4.22, 6.85, 20.95], [6.32, 5.14, 22.16], [4.22, 8.59, 23.37], [6.32, 6.87, 24.6], [4.22, 5.17, 25.82], [6.32, 8.61, 27.06], [-2.1, 6.06, 2.51], [-4.21, 7.76, 3.78], [-2.1, 9.48, 4.96], [-4.21, 6.04, 6.17], [-2.1, 7.76, 7.39], [-4.21, 9.49, 8.6], [-2.09, 6.02, 9.79], [-4.21, 7.74, 10.99], [-2.08, 9.43, 12.31], [-4.2, 5.96, 16.11], [-2.1, 9.38, 17.28], [-4.18, 7.68, 18.54], [-2.1, 5.97, 19.71], [-4.2, 9.43, 20.95], [-2.1, 7.72, 22.16], [-4.21, 6.0, 23.37], [-2.1, 9.45, 24.59], [-4.21, 7.74, 25.77], [-2.1, 6.05, 27.04], [2.11, 0.9, 2.51], [0.0, 2.6, 3.78], [2.11, 4.33, 4.96], [0.0, 0.89, 6.18], [2.11, 2.61, 7.39], [0.0, 4.33, 8.6], [2.12, 0.88, 9.81], [0.0, 2.64, 11.0], [2.11, 4.3, 12.24], [0.04, 0.98, 13.38], [2.17, 2.57, 14.75], [-0.0, 0.75, 16.13], [2.13, 4.21, 17.33], [0.01, 2.52, 18.54], [2.11, 0.81, 19.72], [0.01, 4.26, 20.95], [2.11, 2.56, 22.16], [0.0, 0.84, 23.37], [2.11, 4.3, 24.59], [0.0, 2.58, 25.77], [2.11, 0.89, 27.04], [2.11, 6.06, 2.51], [0.0, 7.76, 3.78], [2.11, 9.48, 4.96], [0.0, 6.04, 6.18], [2.11, 7.76, 7.4], [0.0, 9.5, 8.6], [2.1, 6.04, 9.85], [0.01, 7.77, 11.04], [2.21, 9.5, 12.24], [-0.96, 7.05, 14.06], [2.17, 7.71, 14.78], [0.08, 5.8, 16.16], [2.09, 9.38, 17.28], [-0.01, 7.68, 18.52], [2.11, 5.98, 19.73], [0.01, 9.43, 20.95], [2.11, 7.72, 22.16], [0.0, 6.0, 23.36], [2.11, 9.45, 24.59], [0.0, 7.74, 25.77], [2.11, 6.05, 27.04], [6.32, 6.06, 2.51], [4.21, 7.76, 3.78], [6.32, 9.48, 4.95], [4.21, 6.04, 6.18], [6.32, 7.76, 7.39], [4.22, 9.48, 8.59], [6.33, 6.04, 9.82], [4.22, 7.76, 11.0], [6.31, 9.5, 12.32], [4.21, 5.99, 13.4], [6.34, 7.67, 14.78], [4.24, 5.94, 16.14], [6.32, 9.39, 17.29], [4.22, 7.69, 18.55], [6.33, 5.99, 19.75], [4.21, 9.43, 20.94], [6.32, 7.72, 22.17], [4.22, 6.0, 23.37], [6.32, 9.46, 24.59], [4.21, 7.74, 25.77], [6.32, 6.05, 27.04], [-4.19, 6.0, 13.42]]}, "notes_on_the_results": {"doubts": ["For Cu in place of Rh, with one Rh vacancy, at the boundary: its route along [1-10] passes a form with an atom on another element's site, and such routes weren't sought systematically.", "For Cu in place of Rh, with one Rh vacancy, at the boundary: its route along [11-1] passes a form with an atom on another element's site, and such routes weren't sought systematically."]}, "run_times": ["search for forms and paths on the learned potential PET-MAD, 2 runs (191 atoms): 34 to 2,770 s each on 16 vCPUs (AMD EPYC 9755, Intel Xeon).", "r²SCAN relaxations of forms, paths and saddles in the DFT code, 14 runs (191 atoms): 17 to 128 s each on one H100.", "force constants on the learned potential PET-MAD, from which DFT's optimiser starts, 12 runs (191 atoms): 43 to 369 s each on 8 vCPUs (AMD EPYC, AMD EPYC 9755, Intel Xeon).", "search for forms and paths on the learned potential PET-MAD, 14 runs (127 to 191 atoms): 2 to 283 s each on 8 vCPUs (AMD EPYC, AMD EPYC 9755, Intel Xeon).", "r²SCAN single point, with a search for lower electronic states, in the DFT code, 19 runs (127 to 191 atoms): 31 to 74 s each on one H100.", "PBEsol stresses of the perfect crystal, for its lattice, in the DFT code (2 atoms): 10 s on 16 vCPUs (AMD EPYC).", "PBEsol single point, with a search for lower electronic states, in the DFT code, 7 runs (127 to 191 atoms): 18 to 40 s each on one H100.", "RPBE stresses of the perfect crystal, for its lattice, in the DFT code (2 atoms): 8 s on 16 vCPUs (AMD EPYC).", "RPBE single point, with a search for lower electronic states, in the DFT code, 7 runs (127 to 191 atoms): 18 to 32 s each on one H100.", "r²SCAN single point, with a search for lower electronic states, in the DFT code, 2 runs (128 to 192 atoms): 207 to 923 s each on 16 vCPUs (AMD EPYC).", "PBEsol single point, with a search for lower electronic states, in the DFT code, 2 runs (128 to 192 atoms): 87 to 437 s each on 16 vCPUs (AMD EPYC).", "RPBE single point, with a search for lower electronic states, in the DFT code, 2 runs (128 to 192 atoms): 80 to 378 s each on 16 vCPUs (AMD EPYC).", "r²SCAN relaxations of forms, paths and saddles in the DFT code, 5 runs (127 atoms): 256 to 553 s each on 8 vCPUs (AMD EPYC 9755)."]}